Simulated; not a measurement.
{"material": "P6₃/mmc MoSe₂(0001) on I-4m2 KGa₃(110)", "family": "junctions of semiconductors and insulators", "design": {"substrate": "KGa3", "film": "MoSe2", "fit": 1}, "method": "One abrupt interface between two stoichiometric slabs in vacuum, at 0 K, with the film strained to the substrate. Indices are on the axes of each space group's standard setting. Each crystal was relaxed beforehand in r²SCAN+rVV10 in VASP. The learned potential PET-MAD ranked its faces and endings, and with D3 chose the arrangement, and but for magnetic metals and some other magnets set the film's thinning and inner displacements and each slab's far face, which DFT holds as they are. r²SCAN+rVV10 in our DFT code (PAW, 480 eV, dipole correction) relaxed up to 6 Å on each side of the interface, and the same atoms of each slab alone, for up to three pairs of endings. The values are those of the pair with the highest work of separation less the cost of its two cuts, which is the potential's less what the bare slabs gain in DFT. Band edges are those of the unstrained bulk crystals in HSE06, plus any spin–orbit shift from r²SCAN in VASP, lined up by the atoms' potentials in each slab's middle, and followed to the interface along any field there.", "check_against_measurements": {"summary": "The valence offsets were compared with published measurements on 103 pairs, whatever face was measured, and the conduction offsets on 40, many of them derived from measured gaps. They were 0.91 and 0.93 eV off (root mean square). Half of the valence offsets were within 0.38 eV, but 19 missed by over 1 eV, and the worst by 3.9 eV. Sorted afterwards, those with a face that is said to be made neutral by a partly filled plane, or with a warning of a field, did no better than predicting no change, and those with a gap of over 6 eV were about 1.2 eV off. The work and the dipole are unchecked. About a fifth of the library was added after this comparison: most of its magnets, ordered alloys and semimetals, every crystal of over 24 atoms, and those with Pr, Nd or a noble gas.", "properties": {"valence offset": {"bar": "missed, with a mean error in a change of 0.92 eV, against a bar of 0.35 and 1.76 for predicting no change", "least_change_taken_as_resolved": "0.95 eV"}, "conduction offset": {"bar": "missed, with a mean error in a change of 0.70 eV, against a bar of 0.35 and 1.42 for predicting no change", "least_change_taken_as_resolved": "0.95 eV"}}}, "known_limit": "Our DFT code often warns that a k-mesh, which is shifted off Γ, lacks the crystal's symmetry. For 107 bulk crystals with that warning, the HSE06 gaps were within 0.1 eV of VASP's. Its effect on the slabs is untested.", "warnings": ["Nothing tests how far the two crystals would react in time, or whether this interface could be grown. Other faces, endings or oxygen contents can give very different values."], "caution": "Some of these results are doubtful; see the notes after them.", "substrate": {"formula": "KGa3", "space_group": "I-4m2", "lattice_lengths_A": [6.18, 6.18, 14.661], "face": "(110)", "cells_in_the_ending": 1, "outer_planes_before_relaxing": "K, Ga₂ at 0.8 Å, Ga₂ at 1.3 Å, KGa at 2.2 Å (the cut goes through a plane of K₂, and leaves it partly filled, with K)", "on_the_relaxed_bare_face": "each element's outermost atom lies at a depth of 0.0 Å for K and 1.0 Å for Ga", "hse06_gap_eV": 0.52, "r2scan_rvv10_gap_without_spin_orbit_coupling_eV": 0.38, "spin_orbit_coupling_included": true, "bare_ionisation_energy_eV": 3.03, "bare_electron_affinity_eV": 2.51}, "film": {"formula": "MoSe2", "space_group": "P6_3/mmc", "lattice_lengths_A": [3.31, 3.31, 13.126], "face": "(0001)", "cells_in_the_ending": 1, "outer_planes_before_relaxing": "Se, Mo at 1.7 Å", "on_the_relaxed_bare_face": "each element's outermost atom lies at a depth of 0.0 Å for Se and 1.7 Å for Mo", "note": "The lattice lengths are the unstrained crystal's, and the bare levels the strained film's.", "hse06_gap_eV": 1.4, "r2scan_rvv10_gap_without_spin_orbit_coupling_eV": 1.0, "spin_orbit_coupling_included": true, "bare_ionisation_energy_eV": 5.31, "bare_electron_affinity_eV": 3.91}, "fit": "7 cells of MoSe₂(0001) on 1 of KGa₃(110), with [1-540] along [1-11], in 64.1 Å² and 156 atoms; the film is strained by −0.2% and −3.3% in the plane and +1.2% along its normal", "values": {"valence_offset_eV": -0.89, "conduction_offset_eV": -0.01, "work_of_separation_J_per_m2": 0.39, "shortest_distance_across_A": 3.15, "interface_dipole_eV": 1.39, "alignment": "between types I and II, as the two conduction edges are nearly level"}, "standard_errors": {}, "definitions": {"valence_offset_eV": "The film's valence edge less the substrate's.", "conduction_offset_eV": "The film's conduction edge less the substrate's.", "work_of_separation_J_per_m2": "The energy to part the interface into two relaxed slabs, with the film still strained.", "shortest_distance_across_A": "The shortest distance between an atom of the substrate and one of the film.", "interface_dipole_eV": "How far joining raises the film's levels against the substrate's, from where a common vacuum level puts them."}, "search": ["the learned potential PET-MAD, with D3's dispersion, relaxed 32 placings, and has a work of separation of 0.54 J/m² for this one", "KGa₃ ends, before relaxing and in one cell of its face, in K, Ga₂ at 0.8 Å, Ga₂ at 1.3 Å, KGa at 2.2 Å (the cut goes through a plane of K₂, and leaves it partly filled, with K)", "MoSe₂ ends, before relaxing and in one cell of its face, in Se, Mo at 1.7 Å"], "other_endings": [], "bonding": "shortest distance across 3.15 Å (Se–K, the film's atom first); contacts within 1.17 times their covalent radii and 0.7 Å of both atoms' shortest: Se–K 7.8 per nm² at 3.15–3.51 Å", "structure": {"cell_A": [[8.534, 0.0, 0.0], [-4.059, 7.507, 0.0], [0.0, 0.0, 64.8]], "symbols": "K Ga Ga Ga Ga K Ga Ga Ga Ga Ga K K Ga Ga Ga Ga K Ga Ga Ga Ga Ga K K Ga Ga Ga Ga K Ga Ga Ga Ga Ga K K Ga Ga Ga Ga K Ga Ga Ga Ga Ga K K Ga Ga Ga Ga K Ga Ga Ga Ga Ga K K Ga Ga Ga Ga K Ga Ga Ga Ga Ga K Se Mo Se Se Mo Se Se Mo Se Se Mo Se Se Mo Se Se Mo Se Se Mo Se Se Mo Se Se Mo Se Se Mo Se Se Mo Se Se Mo Se Se Mo Se Se Mo Se Se Mo Se Se Mo Se Se Mo Se Se Mo Se Se Mo Se Se Mo Se Se Mo Se Se Mo Se Se Mo Se Se Mo Se Se Mo Se Se Mo Se Se Mo Se Se Mo Se", "substrate_atoms": 72, "positions_from_the_learned_potential_A": [[-1.43, 3.02, 6.53], [2.2, 0.12, 7.5], [2.16, 7.24, 7.41], [0.03, 6.04, 7.71], [4.37, 1.3, 7.83], [2.42, 3.86, 8.28], [4.4, 7.48, 8.43], [5.41, 2.88, 9.6], [-0.92, 4.57, 9.58], [-0.75, 1.89, 9.92], [5.26, 5.58, 9.88], [1.72, 6.51, 10.88], [2.7, 1.01, 10.91], [4.31, 4.16, 11.67], [0.17, 3.35, 11.68], [6.2, 2.44, 12.12], [-1.73, 5.07, 12.12], [0.0, 0.0, 13.02], [2.24, 3.75, 13.02], [-0.81, 6.62, 13.92], [5.28, 0.89, 13.92], [1.58, 5.7, 14.35], [2.9, 1.8, 14.35], [-0.47, 2.83, 15.2], [4.95, 4.68, 15.2], [2.03, 0.35, 16.05], [2.45, 7.16, 16.05], [-0.09, 6.19, 16.49], [4.57, 1.32, 16.49], [2.24, 3.75, 17.38], [0.0, 0.0, 17.38], [5.49, 2.86, 18.28], [-1.02, 4.64, 18.28], [-0.66, 1.95, 18.72], [5.13, 5.56, 18.72], [1.76, 6.58, 19.57], [2.71, 0.93, 19.57], [4.27, 4.1, 20.42], [0.21, 3.41, 20.42], [6.2, 2.44, 20.85], [-1.73, 5.07, 20.85], [0.0, 0.0, 21.75], [2.24, 3.75, 21.75], [-0.81, 6.62, 22.65], [5.28, 0.89, 22.65], [1.58, 5.7, 23.09], [2.9, 1.8, 23.09], [-0.47, 2.83, 23.94], [4.95, 4.68, 23.94], [2.03, 0.35, 24.79], [2.45, 7.16, 24.79], [-0.09, 6.19, 25.22], [4.57, 1.32, 25.22], [2.24, 3.75, 26.12], [0.0, 0.0, 26.12], [5.46, 2.87, 27.01], [-0.97, 4.61, 27.0], [-0.64, 2.02, 27.46], [5.14, 5.48, 27.42], [1.97, 6.64, 28.35], [2.55, 0.86, 28.29], [4.25, 3.99, 29.18], [0.2, 3.53, 29.24], [6.3, 2.41, 29.55], [-1.81, 5.15, 29.49], [0.01, 1.32, 32.12], [2.24, 3.78, 30.73], [-0.96, 6.74, 31.31], [5.44, 0.77, 31.3], [1.32, 5.83, 31.76], [3.21, 1.69, 31.65], [5.33, 4.29, 32.38], [2.41, 2.81, 58.27], [2.96, 1.02, 56.6], [2.41, 2.81, 54.93], [2.97, 1.01, 51.64], [2.42, 2.8, 49.96], [2.97, 1.01, 48.28], [2.41, 2.8, 45.0], [2.96, 1.01, 43.32], [2.41, 2.8, 41.64], [2.98, 0.99, 38.35], [2.41, 2.77, 36.68], [2.96, 1.0, 34.99], [0.03, 4.96, 58.27], [0.58, 3.17, 56.6], [0.03, 4.96, 54.93], [0.59, 3.16, 51.64], [0.04, 4.95, 49.96], [0.59, 3.16, 48.28], [0.03, 4.95, 45.0], [0.58, 3.16, 43.32], [0.03, 4.95, 41.64], [0.58, 3.13, 38.35], [0.05, 4.93, 36.68], [0.59, 3.14, 35.0], [-0.67, 1.74, 58.27], [4.35, 7.46, 56.6], [-0.67, 1.74, 54.93], [4.36, 7.45, 51.64], [-0.66, 1.73, 49.96], [4.36, 7.45, 48.28], [-0.67, 1.73, 45.0], [4.35, 7.45, 43.32], [-0.67, 1.73, 41.64], [4.37, 7.43, 38.35], [-0.66, 1.71, 36.67], [4.37, 7.4, 35.03], [-2.35, 7.1, 58.27], [-1.8, 5.31, 56.6], [-2.35, 7.1, 54.93], [-1.79, 5.3, 51.64], [-2.34, 7.09, 49.96], [-1.79, 5.3, 48.28], [-2.35, 7.09, 45.0], [-1.8, 5.3, 43.32], [-2.35, 7.09, 41.64], [-1.78, 5.28, 38.34], [-2.33, 7.08, 36.68], [-1.77, 5.29, 35.03], [5.49, 3.89, 58.27], [6.03, 2.09, 56.6], [5.49, 3.89, 54.93], [6.04, 2.08, 51.64], [5.49, 3.88, 49.96], [6.04, 2.08, 48.28], [5.48, 3.88, 45.0], [6.03, 2.08, 43.32], [5.48, 3.88, 41.64], [6.04, 2.05, 38.34], [5.5, 3.85, 36.68], [6.05, 2.06, 34.99], [4.79, 0.67, 58.27], [1.28, 6.38, 56.6], [4.79, 0.67, 54.93], [1.29, 6.37, 51.64], [4.8, 0.66, 49.96], [1.29, 6.37, 48.28], [4.79, 0.66, 45.0], [1.28, 6.37, 43.32], [4.79, 0.66, 41.64], [1.28, 6.36, 38.35], [4.79, 0.63, 36.66], [1.29, 6.34, 34.99], [3.11, 6.03, 58.27], [3.65, 4.24, 56.6], [3.11, 6.03, 54.93], [3.67, 4.23, 51.64], [3.12, 6.02, 49.96], [3.66, 4.23, 48.28], [3.11, 6.02, 45.0], [3.65, 4.23, 43.32], [3.1, 6.02, 41.64], [3.66, 4.2, 38.35], [3.1, 6.0, 36.68], [3.64, 4.2, 35.03]], "relaxed_positions_A": [[-1.43, 3.02, 6.53], [2.2, 0.12, 7.5], [2.16, 7.24, 7.41], [0.03, 6.04, 7.71], [4.37, 1.3, 7.83], [2.42, 3.86, 8.28], [4.4, 7.48, 8.43], [5.41, 2.88, 9.6], [-0.92, 4.57, 9.58], [-0.75, 1.89, 9.92], [5.26, 5.58, 9.88], [1.72, 6.51, 10.88], [2.7, 1.01, 10.91], [4.31, 4.16, 11.67], [0.17, 3.35, 11.68], [6.2, 2.44, 12.12], [-1.73, 5.07, 12.12], [0.0, 0.0, 13.02], [2.24, 3.75, 13.02], [-0.81, 6.62, 13.92], [5.28, 0.89, 13.92], [1.58, 5.7, 14.35], [2.9, 1.8, 14.35], [-0.47, 2.83, 15.2], [4.95, 4.68, 15.2], [2.03, 0.35, 16.05], [2.45, 7.16, 16.05], [-0.09, 6.19, 16.49], [4.57, 1.32, 16.49], [2.24, 3.75, 17.38], [0.0, 0.0, 17.38], [5.49, 2.86, 18.28], [-1.02, 4.64, 18.28], [-0.66, 1.95, 18.72], [5.13, 5.56, 18.72], [1.76, 6.58, 19.57], [2.71, 0.93, 19.57], [4.27, 4.1, 20.42], [0.21, 3.41, 20.42], [6.2, 2.44, 20.85], [-1.73, 5.07, 20.85], [0.0, 0.0, 21.75], [2.24, 3.75, 21.75], [-0.81, 6.62, 22.65], [5.28, 0.89, 22.65], [1.58, 5.7, 23.09], [2.9, 1.8, 23.09], [-0.47, 2.83, 23.94], [4.95, 4.68, 23.94], [2.03, 0.35, 24.79], [2.45, 7.16, 24.79], [-0.09, 6.19, 25.22], [4.57, 1.32, 25.22], [2.24, 3.75, 26.12], [0.0, 0.0, 26.12], [5.49, 2.88, 27.0], [-0.99, 4.61, 27.0], [-0.62, 2.0, 27.47], [5.11, 5.5, 27.44], [1.96, 6.65, 28.36], [2.56, 0.85, 28.33], [4.22, 4.02, 29.19], [0.23, 3.51, 29.24], [6.28, 2.42, 29.53], [-1.8, 5.14, 29.51], [-0.06, 1.32, 32.08], [2.24, 3.77, 30.74], [-1.02, 6.72, 31.33], [5.38, 0.77, 31.22], [1.29, 5.84, 31.73], [3.18, 1.67, 31.69], [5.31, 4.28, 32.37], [2.44, 2.83, 58.3], [2.99, 1.04, 56.62], [2.44, 2.83, 54.95], [3.0, 1.03, 51.66], [2.45, 2.82, 49.98], [3.0, 1.03, 48.31], [2.44, 2.82, 45.02], [2.99, 1.03, 43.34], [2.44, 2.82, 41.67], [2.98, 0.99, 38.36], [2.41, 2.77, 36.68], [2.96, 1.0, 34.98], [0.06, 4.98, 58.3], [0.61, 3.18, 56.62], [0.06, 4.98, 54.95], [0.62, 3.18, 51.66], [0.07, 4.97, 49.98], [0.62, 3.18, 48.31], [0.06, 4.97, 45.02], [0.61, 3.18, 43.34], [0.06, 4.97, 41.67], [0.58, 3.13, 38.36], [0.05, 4.93, 36.68], [0.59, 3.14, 34.99], [-0.64, 1.76, 58.3], [4.38, 7.47, 56.62], [-0.64, 1.76, 54.95], [4.39, 7.47, 51.66], [-0.63, 1.75, 49.98], [4.39, 7.47, 48.31], [-0.64, 1.75, 45.02], [4.38, 7.47, 43.34], [-0.64, 1.75, 41.67], [4.37, 7.43, 38.36], [-0.66, 1.71, 36.68], [4.36, 7.4, 35.01], [-2.32, 7.12, 58.3], [-1.77, 5.33, 56.62], [-2.32, 7.12, 54.95], [-1.76, 5.32, 51.66], [-2.31, 7.11, 49.98], [-1.76, 5.32, 48.31], [-2.32, 7.11, 45.02], [-1.77, 5.32, 43.34], [-2.32, 7.11, 41.67], [-1.79, 5.28, 38.36], [-2.33, 7.08, 36.68], [-1.78, 5.29, 35.02], [5.52, 3.91, 58.3], [6.06, 2.11, 56.62], [5.52, 3.9, 54.95], [6.07, 2.1, 51.66], [5.52, 3.9, 49.98], [6.07, 2.1, 48.31], [5.51, 3.9, 45.02], [6.06, 2.1, 43.34], [5.51, 3.9, 41.67], [6.04, 2.05, 38.35], [5.49, 3.85, 36.69], [6.05, 2.07, 34.99], [4.82, 0.69, 58.3], [1.31, 6.4, 56.62], [4.82, 0.69, 54.95], [1.32, 6.39, 51.66], [4.83, 0.68, 49.98], [1.32, 6.39, 48.31], [4.82, 0.68, 45.02], [1.31, 6.39, 43.34], [4.82, 0.68, 41.67], [1.28, 6.36, 38.36], [4.79, 0.64, 36.65], [1.29, 6.34, 34.98], [3.14, 6.05, 58.3], [3.68, 4.26, 56.62], [3.14, 6.05, 54.95], [3.7, 4.25, 51.66], [3.15, 6.04, 49.98], [3.69, 4.25, 48.31], [3.14, 6.04, 45.02], [3.68, 4.25, 43.34], [3.14, 6.04, 41.67], [3.66, 4.2, 38.36], [3.1, 6.0, 36.69], [3.64, 4.21, 35.03]], "largest_force_eV_per_A": 0.046}, "notes_on_the_results": {"warnings": ["Alone, the slab of KGa₃ has states deep in its gap, as a face that isn't fully reconstructed does. Its bare levels, the dipole and the work may therefore be far from a real surface's, and so may the line-up where the crystals hardly bond.", "The joined cell has next to no gap in r²SCAN, so the offsets depend on how the states there are filled.", "The joined cell has rearranged, moving an atom of K in KGa₃ by 2.1 Å, and another search could end elsewhere."]}, "run_times": ["structure search with the learned potential PET-MAD and D3 (156 atoms): 217 s on 16 vCPUs (AMD EPYC).", "r²SCAN+rVV10 potentials and edges of a bulk crystal in our DFT code, 2 runs (6 to 12 atoms): 5 to 23 s each on 16 vCPUs (AMD EPYC, Intel Xeon).", "HSE06 band edges of a bulk crystal in our DFT code, 2 runs (6 to 12 atoms): 9 to 25 s each on 16 vCPUs (AMD EPYC, Intel Xeon).", "r²SCAN+rVV10 relaxation of a slab in our DFT code, 3 runs (72 to 156 atoms): 74 to 631 s each on 16 vCPUs (Intel Xeon).", "r²SCAN+rVV10 single point of a slab in our DFT code (156 atoms): 657 s on 60 vCPUs (Intel Xeon).", "r²SCAN+rVV10 single point of a slab in our DFT code, 2 runs (72 to 84 atoms): 50 to 82 s each on 16 vCPUs (AMD EPYC, Intel Xeon)."]}